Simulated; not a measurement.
{"series": "On bare anatase TiO₂(101), a reagent converts the oxide: one Ti atom leaves with F ligands, and the rest of the reagent stays", "what_changes": "the reagent", "about": "These values are gathered from the members' own records, and the series may have further members that aren't given here. A pair of members is compared in the methods that have both. The methods disagree on it if two put it in opposite orders, each by more than any stated margin, and it's otherwise too close to tell if one is within that margin. Signs are counted likewise. A percentage is null where the mean size is within the margin. Agreement between methods doesn't show that they're right.", "quantities": [{"quantity": "the energy of the conversion, in eV", "methods_and_checks": ["A model of a step in thermal atomic layer etching. Materials and reagents are varied systematically, so this pair needn't be a known or workable etch. Each value is the energy of its equation's right side less the left, so a large positive one is a very unfavourable step. What isn't in square brackets is a gas. Each gas is the one written molecule, though some would condense or form dimers, as those of Al and Ga do strongly. A conversion counts from the free reagent and the bare surface, so it includes the binding of all that stays. The merely adsorbed reagent may lie far lower, so a negative value doesn't show that the oxide is etched. Plane-wave PAW DFT, with no zero-point terms. Learned potentials proposed the structures, r²SCAN+rVV10 converged them, and any other method is a single point on those. RPBE has no dispersion term, so can put a state that dispersion binds, as it does a large adsorbed molecule, far too high. This sort of step hasn't been checked against measurements on surfaces. With two or more ligands on the atom, one search alone can miss a far lower form. "], "members": [{"member": "BF₃", "note": "[surface] + 2 BF₃ → [converted surface, 2 F] + TiF₄.", "r²SCAN+rVV10": -0.44, "HSE06-D3(BJ)": -0.05, "rev-vdW-DF2": -0.54, "RPBE": -0.43, "ωB97M-V": -0.39}, {"member": "MoF₆", "note": "[surface] + MoF₆ → [converted surface, 2 F] + TiF₄. In the converted surface, 1 F lies under the surface, and no way there was calculated. So that state's energy isn't that of binding on top. In the converted surface, 1 of the surface's own O has changed site. That state's energy includes this, on which the methods can differ much.", "r²SCAN+rVV10": -2.0, "HSE06-D3(BJ)": -2.13, "rev-vdW-DF2": -1.96, "RPBE": -2.12, "ωB97M-V": -2.34}, {"member": "NbF₅", "note": "[surface] + NbF₅ → [converted surface, 1 F] + TiF₄.", "r²SCAN+rVV10": -0.77, "HSE06-D3(BJ)": -0.84, "rev-vdW-DF2": -0.74, "RPBE": -0.58, "ωB97M-V": -0.83}, {"member": "SiF₄", "note": "[surface] + SiF₄ → [converted surface] + TiF₄.", "r²SCAN+rVV10": 1.32, "HSE06-D3(BJ)": 1.4, "rev-vdW-DF2": 1.02, "RPBE": 0.75, "ωB97M-V": 1.28}], "agreement": {"margin": 0.03, "all methods but RPBE": {"on_each_member's_sign": {"agree": 4, "disagree": 0}, "on_each_pair's_order": {"agree": 6, "disagree": 0}}, "all methods": {"on_each_member's_sign": {"agree": 4, "disagree": 0}, "on_each_pair's_order": {"agree": 6, "disagree": 0}}, "HSE06-D3(BJ) against r²SCAN+rVV10": {"on_each_member's_sign": {"agree": 4, "disagree": 0}, "on_each_pair's_order": {"agree": 6, "disagree": 0}, "mean_difference": 0.0675, "mean_absolute_difference_as_percent_of_the_mean_size": 14.8, "mean_absolute_difference_in_changes_between_members_as_percent_of_their_mean_size": 16.6}, "rev-vdW-DF2 against r²SCAN+rVV10": {"on_each_member's_sign": {"agree": 4, "disagree": 0}, "on_each_pair's_order": {"agree": 6, "disagree": 0}, "mean_difference": -0.0825, "mean_absolute_difference_as_percent_of_the_mean_size": 10.4, "mean_absolute_difference_in_changes_between_members_as_percent_of_their_mean_size": 11.2}, "ωB97M-V against r²SCAN+rVV10": {"on_each_member's_sign": {"agree": 4, "disagree": 0}, "on_each_pair's_order": {"agree": 6, "disagree": 0}, "mean_difference": -0.0975, "mean_absolute_difference_as_percent_of_the_mean_size": 10.8, "mean_absolute_difference_in_changes_between_members_as_percent_of_their_mean_size": 11.6}, "RPBE against r²SCAN+rVV10": {"on_each_member's_sign": {"agree": 4, "disagree": 0}, "on_each_pair's_order": {"agree": 6, "disagree": 0}, "mean_difference": -0.123, "mean_absolute_difference_as_percent_of_the_mean_size": 19.6, "mean_absolute_difference_in_changes_between_members_as_percent_of_their_mean_size": 23.4}}}]}